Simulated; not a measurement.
{"property": "segregation of a dopant, solute or vacancy to a planar fault", "host": "InAs", "host_structure": "zinc-blende", "fault": "antiphase boundary on (1 1 0)", "guest": "Tl on a site of In, neutral", "series": ["Guests on sites of In at the antiphase boundary on (1 1 0) in zinc-blende InAs"], "definition": "A segregation energy is that of the cell with the guest at a site, less that with it at the reference, 7.5 Å from the fault's middle. A negative one means that the fault binds the guest. The two elements change places across the boundary, so that as built like atoms bond, as many of each. As the clean fault relaxed, its two sides moved 0.6 Å sideways from the ideal structure's. The record is for this charge alone, which needn't be the stable one.", "method": "r²SCAN, with plane waves and PAW, in a fixed periodic cell of 128 sites, in which the faults lie 17 Å apart and the guest 10.6 Å from its images. The learned potential PET-MAD, which knows no charge, relaxed 16 starts, with the guest or its neighbours pushed off each site. r²SCAN relaxed every atom, from each ideal site, shaken and without symmetry. The plane waves faded out smoothly about a cutoff of 390 eV, with Gaussian smearing of 0.01 eV, and energies are taken to zero width. The k-mesh was 2×2×1, shifted off Γ. The DFT code's search for lower electronic states ran on each final structure, and included magnetic ones. HSE06 and PBEsol repeated the main sites as single points on r²SCAN's structures, at 300 and 300 eV. The structures were scaled by 0.996 for PBEsol, which brings the pure host to that functional's own volume. There is no spin–orbit coupling, and no vibration or temperature. Neighbours are listed out to 3.23 Å, or to 1.22 times the nearest one's distance if that is more.", "known_errors": "No segregation energy has been checked against a measurement. Wider or longer cells moved ten guests' energies by 0.003 eV (3%) on average, and at most by 0.019. A search with about three times the starts, and harder shakes, changed one of 32 cases drawn at random by over 0.01 eV: an interstitial H, by 0.08. None of those guests had a lone pair.", "segregation_energy_on_the_site_nearest_the_fault's_middle_eV": {"r2SCAN": -0.257, "HSE06": -0.243, "PBEsol": -0.206}, "agreement": "The methods agree on the sign. They span 0.051, or 22% of their mean size.", "sites": [{"height_ang": -1.04, "segregation_energy_eV": {"r2SCAN": -0.257, "HSE06": -0.243, "PBEsol": -0.206}, "r2SCAN": {"without_the_guest": {"neighbours_ang": "1 As at 2.645, 2 As at 2.674, 1 In at 2.766", "bader_charge_e": 0.59}, "neighbours_ang": "1 As at 2.723, 2 As at 2.750, 1 In at 2.778", "move_off_the_site_ang": 0.17, "bader_charge_e": 0.24, "gap_on_a_mesh_that_misses_the_band_edges_eV": 1.3}}, {"height_ang": -3.22, "segregation_energy_eV": {"r2SCAN": -0.04, "HSE06": -0.034, "PBEsol": -0.034}, "r2SCAN": {"without_the_guest": {"neighbours_ang": "2 As at 2.641, 1 As at 2.658, 1 As at 2.696", "bader_charge_e": 0.84}, "neighbours_ang": "2 As at 2.696, 1 As at 2.716, 1 As at 2.744", "move_off_the_site_ang": 0.02, "bader_charge_e": 0.45, "gap_on_a_mesh_that_misses_the_band_edges_eV": 1.22}}, {"height_ang": -5.46, "segregation_energy_eV": {"r2SCAN": 0.004}, "r2SCAN": {"without_the_guest": {"neighbours_ang": "2 As at 2.638, 2 As at 2.645", "bader_charge_e": 0.84}, "neighbours_ang": "2 As at 2.688, 2 As at 2.698", "move_off_the_site_ang": 0.01, "bader_charge_e": 0.45, "gap_on_a_mesh_that_misses_the_band_edges_eV": 1.29}}, {"height_ang": -7.54, "role": "the reference", "stands_at_eV": 0.0, "r2SCAN": {"without_the_guest": {"neighbours_ang": "3 As at 2.647, 1 As at 2.651", "bader_charge_e": 0.84}, "neighbours_ang": "3 As at 2.698, 1 As at 2.703", "move_off_the_site_ang": 0.02, "bader_charge_e": 0.45, "gap_on_a_mesh_that_misses_the_band_edges_eV": 1.27}}], "relaxation_volume_at_the_reference_from_the_cell's_pressure_r2SCAN_ang3": 3.8, "clean_fault_r2SCAN": {"energy_mJ_per_m2": 436, "expansion_along_the_normal_ang": 0.04, "volume_for_each_site_ang3": 28.57}, "perfect_crystal_r2SCAN": {"space_group": "F-43m (216)", "unstrained_cell_to_which_the_indices_refer": {"a_ang": 6.109, "b_ang": 6.109, "c_ang": 6.109, "alpha": 90.0, "beta": 90.0, "gamma": 90.0}, "bulk_modulus_at_fixed_shape_and_sites_GPa": 57, "unstrained_gap_eV": 0.09}, "structures_r2SCAN": {"about": "The atoms are those nearest the guest, in Å from it, with z along the fault's normal.", "cell_ang": [[8.64, -6.109, 0.0], [8.64, 6.109, 0.0], [0.0, 0.0, 34.639]], "at_a_height_of_-1.04_ang": ["Tl 0.000 0.000 0.000", "As 0.000 -1.269 -2.409", "As 2.161 1.690 -0.182", "As -2.162 1.690 -0.182", "In 0.000 -1.833 2.088", "As 2.171 2.825 1.990", "As -2.171 2.825 1.989", "In 2.150 -2.781 -2.338", "In -2.151 -2.780 -2.337", "As 0.000 -0.325 4.241", "In 4.315 0.123 -0.156", "In -4.315 0.123 -0.156", "As 2.195 -3.320 1.991", "As -2.196 -3.320 1.991", "In 0.000 0.242 -4.558", "In 2.162 3.327 -2.316", "In -2.163 3.327 -2.315", "In 0.000 4.386 1.942", "In 2.173 1.182 4.120", "In -2.174 1.182 4.120"], "at_the_reference": ["Tl 0.000 0.000 0.000", "As -2.199 1.561 -0.087", "As 2.198 1.562 -0.087", "As -0.001 -1.559 2.204", "As -0.001 -1.548 -2.216", "In 2.168 -3.060 2.072", "In -2.170 -3.060 2.072", "In 2.165 3.071 2.072", "In -2.167 3.071 2.071", "In -0.001 0.035 4.325", "In 4.328 0.003 -0.015", "In -4.330 0.004 -0.015", "In -0.001 0.008 -4.342", "In 2.163 -3.059 -2.258", "In -2.165 -3.060 -2.258", "In -2.166 3.068 -2.259", "In 2.164 3.068 -2.259"]}, "run_times": ["r²SCAN relaxation of the perfect crystal, in the DFT code (2 atoms): 10 s on 8 vCPUs (AMD EPYC).", "a search of a boundary's structures on the learned potential PET-MAD (32 atoms): 30 s on 16 vCPUs (AMD EPYC).", "r²SCAN relaxation of a fault, with single points of it and of the perfect crystal, in the DFT code (32 atoms): 606 s on 16 vCPUs (AMD EPYC 9755).", "a search of a guest's sites and forms on the learned potential PET-MAD (128 atoms): 60 s on 16 vCPUs (Intel Xeon).", "r²SCAN runs of the wide cell without a guest, in the DFT code, 2 runs (128 atoms): 25 to 507 s each on 16 vCPUs (AMD EPYC, Intel Xeon).", "r²SCAN relaxation and single point of a guest at one site, in the DFT code, 4 runs (128 atoms): 355 to 759 s each on 16 vCPUs (AMD EPYC, Intel Xeon).", "HSE06 single points on r²SCAN's structures, in the DFT code (128 atoms): 1,627 s on 32 vCPUs (Intel Xeon).", "PBEsol search for the perfect crystal's volume, in the DFT code (2 atoms): 4 s on 8 vCPUs (AMD EPYC).", "PBEsol single points on r²SCAN's structures, in the DFT code, 3 runs (128 atoms): 139 to 201 s each on 16 vCPUs (AMD EPYC, Intel Xeon, Intel Xeon 6975P-C)."]}